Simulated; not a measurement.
{"formula": "La2Ni8As", "space_group": "Amm2", "property": "plasma frequency and Fermi velocity", "method": {"name": "r²SCAN", "program": "The DFT code and BoltzTraP2 26.3.1", "known_error": "In our tests on 28 metals, its plasma frequencies missed the measured ones by 13% in the median and were mostly too high, most of all in the magnets Fe and FeSn, at 1.7 and 2.6 times the measured."}, "notes": ["BoltzTraP2 interpolated the bands from 810 irreducible k-points. The sums over the Fermi surface are at 300 K, without spin–orbit coupling. The plasma frequency is Drude's, unscreened. All electrons are taken to have one mean free path λ, which isn't calculated. Correlations that make electrons heavier are left out.", "These are the figures of the magnetic order that is given, and can change much with that order."], "caution": "The crystal's structure or ground state is in some doubt; see the notes after the results.", "values": {"plasma_frequency_eV": 2.26, "rms_fermi_velocity_1e5_m_per_s": 2.1, "resistivity_times_mean_free_path_1e-16_ohm_m2": 22.5, "lowest_plasma_frequency_eV": 1.28, "highest_plasma_frequency_eV": 2.68, "resistivity_times_mean_free_path_along_best_axis_1e-16_ohm_m2": 15.6, "resistivity_times_mean_free_path_along_worst_axis_1e-16_ohm_m2": 61.1}, "structure": {"cell": {"a": 3.975, "b": 16.729, "c": 4.932}, "sites": [["La", "4d", 0, 0.123, 0], ["Ni", "2a", 0, 0, 0.4757], ["Ni", "2b", 0.5, 0, 0.1898], ["Ni", "4d", 0, 0.2091, 0.498], ["Ni", "4e", 0.5, 0.1222, 0.4905], ["Ni", "4e", 0.5, 0.2498, 0.2454], ["As", "2b", 0.5, 0, 0.7186]], "relaxed_in": "r²SCAN", "starting_structure": "a guess, made by putting other elements into a structure that a learned potential had relaxed, and scaling its cell"}, "ground_state": {"method": "r²SCAN", "program": "dft", "energy_above_hull_meV_per_atom": 83, "magnetic_order": "antiferromagnetic", "kind_of_order_is_decided_in_this_method": false}, "notes_on_the_results": {"notes": ["The plasma frequency is 2.68 eV along a, 2.53 along c and 1.28 along b, with a root mean square of 2.26. On their own k-mesh, these sums have 0.66 states per eV and atom at the Fermi level.", "The resistivity times λ is 15.6 × 10⁻¹⁶ Ω m² along a, 18.9 along c and 61.1 along b, with a harmonic mean of 22.5.", "The remaining notes are on the crystal's structure and ground state.", "The magnetic order is undecided, since the lowest states are too close to rank with confidence. DFT often gives a metal weak moments that the real one lacks, so this one's may not be real."]}, "run_times": {"this_property": ["r²SCAN single point with band energies, 14 runs (22 atoms, 288 k-points, spin-polarised): from 2.0 min to 7.0 min (both of those: bands at 160 k-points) on 16 vCPUs, summing to 56 min.", "BoltzTraP2, band interpolation and Boltzmann transport, 4 runs (22 atoms, 30 bands): from 4 s (56 irreducible k-points) to 9 s (810 irreducible k-points) on 4 vCPUs (AMD EPYC), summing to 22 s.", "Together these used 15 vCPU-hours."]}}